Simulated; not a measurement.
{"material": "Fm-3m Co₂FeAl(100) on Cmcm AgCuS(010)", "family": "metals on semiconductors and insulators", "design": {"substrate": "AgCuS", "film": "Co2FeAl", "fit": 1}, "method": "One abrupt interface between two stoichiometric slabs in vacuum, at 0 K, with the film strained to the substrate. Indices are on the axes of each space group's standard setting. Each crystal was relaxed beforehand in r²SCAN+rVV10 in VASP. The learned potential PET-MAD ranked its faces and endings, and with D3 chose the arrangement, and but for magnetic metals and some other magnets set the film's thinning and inner displacements and each slab's far face, which DFT holds as they are. r²SCAN+rVV10 in our DFT code (PAW, 480 eV, dipole correction) relaxed up to 6 Å on each side of the interface, and the same atoms of each slab alone, for up to three pairs of endings. The values are those of the pair with the highest work of separation less the cost of its two cuts, which is the potential's less what the bare slabs gain in DFT. Band edges are those of the unstrained bulk crystals in HSE06, plus any spin–orbit shift from r²SCAN in VASP, lined up by the atoms' potentials in each slab's middle, and followed to the interface along any field there.", "check_against_measurements": {"summary": "The barriers were compared with published measurements on 249 pairs, whatever face was measured and with a pair's two barriers related by its measured gap, and were 0.45 eV off for electrons and 0.53 for holes (root mean square), with the largest misses on wide gaps. Their differences between two substrates under one metal beat predicting none, though for electrons only narrowly without the gaps of over 5 eV, but those between two metals on one substrate didn't: they were 0.44 eV off against 0.38, though 70% of those measured at 0.2 eV or more had the right sign. The works were compared with those of 62 pairs, mostly from liquid drops on ceramics or glass and then raised by 28% (the median by which the solid metals' calculated surface energies exceed their liquids' measured surface tensions), and were 0.76 J/m² too high on average, most of all on nitrides, SiC and diamond, and their differences were worse than predicting none (1.04 against 0.54 J/m²). The dipole is unchecked. Where two metals' barriers were calculated to differ by 0.65 eV or more, the measured difference was typically a third of that, so a ranking of metals is the calculation's, and may not hold in real contacts. The 25 electron barriers that were calculated at 0.6 eV or less, with 1.5 eV or more for holes, were 0.5 eV too low on average. About a fifth of the library was added after this comparison: most of its magnets, ordered alloys and semimetals, every crystal of over 24 atoms, and those with Pr, Nd or a noble gas. Eleven electron barriers with those metals, seven of them Cr's, were then 0.77 eV off, or 0.43 without Cr on BN, which was 2.2 eV too low. Three more were stopped unfinished.", "properties": {"electron barrier": {"bar": "missed, with an error in a change of substrate of 0.63 eV, against a bar of 0.40 and 1.31 for predicting no change", "least_change_taken_as_resolved": "0.65 eV"}, "hole barrier": {"bar": "missed, with an error in a change of substrate of 0.80 eV, against a bar of 0.40 and 1.71 for predicting no change", "least_change_taken_as_resolved": "0.8 eV"}}, "failed": {"a barrier's change between two metals on one substrate": "an error of 0.44 eV, against a bar of 0.40 and 0.38 for predicting no change", "work of separation": "an error in a change of 1.04 J/m², against a bar of 0.45 and 0.54 for predicting no change"}}, "known_limit": "Against measurements of liquid metals on crystals with a gap, this method's works of separation did worse than predicting no change. They are those of ideal, clean faces, and can be many times the measured ones, above all on diamond, SiC and nitrides.", "warnings": ["Nothing tests how far the two crystals would react in time, or whether this interface could be grown. Other faces, endings or oxygen contents can give very different values."], "caution": "Some of these results are doubtful; see the notes after them.", "substrate": {"formula": "AgCuS", "space_group": "Cmcm", "lattice_lengths_A": [3.934, 6.718, 8.112], "face": "(010)", "cells_in_the_ending": 1, "outer_planes_before_relaxing": "S, Ag₂Cu at 1.3 Å, Cu at 1.6 Å, S at 2.7 Å", "on_the_relaxed_bare_face": "each element's outermost atom lies at a depth of 0.0 Å for S, 1.0 Å for Cu and 1.4 Å for Ag", "hse06_gap_eV": 1.13, "r2scan_rvv10_gap_without_spin_orbit_coupling_eV": 0.47, "spin_orbit_coupling_included": true, "bare_ionisation_energy_eV": 5.72, "bare_electron_affinity_eV": 4.59}, "film": {"formula": "Co2FeAl", "space_group": "Fm-3m", "lattice_lengths_A": [5.644, 5.644, 5.644], "face": "(100)", "cells_in_the_ending": 1, "outer_planes_before_relaxing": "Co₂, FeAl at 1.4 Å, Co₂ at 2.8 Å", "on_the_relaxed_bare_face": "each element's outermost atom lies at a depth of 0.0 Å for Co, 1.5 Å for Al and 1.5 Å for Fe", "note": "The lattice lengths are the unstrained crystal's, and the bare levels the strained film's.", "bare_work_function_eV": 4.2}, "fit": "2 cells of Co₂FeAl(100) on 1 of AgCuS(010), with [011] along [100], in 31.9 Å² and 82 atoms; the film is strained by +1.6% and −1.4% in the plane and −0.1% along its normal", "values": {"electron_barrier_eV": 0.38, "hole_barrier_eV": 0.75, "work_of_separation_J_per_m2": 2.95, "shortest_distance_across_A": 2.2, "interface_dipole_eV": -0.77}, "standard_errors": {}, "definitions": {"electron_barrier_eV": "The substrate's conduction edge less the Fermi level.", "hole_barrier_eV": "The Fermi level less the substrate's valence edge.", "work_of_separation_J_per_m2": "The energy to part the interface into two relaxed slabs, with the film still strained.", "shortest_distance_across_A": "The shortest distance between an atom of the substrate and one of the film.", "interface_dipole_eV": "How far joining raises the film's levels against the substrate's, from where a common vacuum level puts them."}, "search": ["the learned potential PET-MAD, with D3's dispersion, relaxed 32 placings of 2 pairs of endings, and has a work of separation of 3.03 J/m² for this one", "AgCuS ends, before relaxing and in one cell of its face, in S, Ag₂Cu at 1.3 Å, Cu at 1.6 Å, S at 2.7 Å", "Co₂FeAl ends, before relaxing and in one cell of its face, in Co₂, FeAl at 1.4 Å, Co₂ at 2.8 Å", "the potential has no spin, and was given Ni in place of Co and Cr in place of Fe", "in the search, ferromagnetic Co₂FeAl kept its bulk's structure throughout"], "other_endings": ["in the same DFT with Co₂FeAl ending in FeAl, Co₂ at 1.4 Å, FeAl at 2.8 Å, which ranks 1.14 J/m² behind: electron barrier 0.31 eV, hole barrier 0.81 eV, dipole −0.87 eV and work of separation 1.80 J/m², with a bare work function of 4.04 eV for Co₂FeAl and Fe–S nearest across (its joined cell's furthest atom, of Ag, moved 1.97 Å; less sure, for a rearranged joined cell and the start of a reaction or of mixing)"], "bonding": "shortest distance across 2.20 Å (Co–S, the film's atom first); contacts within 1.17 times their covalent radii and 0.7 Å of both atoms' shortest: Co–S 12.5 per nm² at 2.20–2.30 Å, Co–Cu 25.1 per nm² at 2.46–2.63 Å, Fe–S 3.1 per nm² at 2.52 Å, Co–Ag 12.5 per nm² at 2.66–2.79 Å, Al–Cu 3.1 per nm² at 2.89 Å, Fe–Ag 3.1 per nm² at 3.17 Å", "structure": {"cell_A": [[3.934, 0.0, 0.0], [0.0, 8.112, 0.0], [0.0, 0.0, 50.4]], "symbols": "S Cu Ag Ag Cu S S Cu Ag Ag Cu S S Cu Ag Ag Cu S S Cu Ag Ag Cu S S Cu Ag Ag Cu S S Cu Ag Ag Cu S S Cu Ag Ag Cu S Fe Al Co Co Fe Al Co Co Fe Al Co Co Fe Al Co Co Fe Al Co Co Fe Al Co Co Fe Al Co Co Fe Al Co Co Fe Al Co Co Fe Al Co Co", "substrate_atoms": 42, "positions_from_the_learned_potential_A": [[0.01, 6.08, 7.1], [1.98, 6.08, 8.16], [0.01, 4.11, 8.53], [0.01, 8.04, 8.53], [1.97, 2.01, 9.06], [0.0, 2.03, 9.81], [1.97, 6.08, 10.51], [0.01, 6.08, 11.59], [1.97, 4.08, 11.91], [1.97, 8.08, 11.92], [3.93, 2.02, 12.13], [1.97, 2.03, 13.23], [3.93, 6.08, 13.86], [1.97, 6.08, 14.95], [0.0, 4.06, 15.23], [0.0, 0.0, 15.23], [1.97, 2.03, 15.5], [0.0, 2.03, 16.59], [1.97, 6.08, 17.22], [0.0, 6.08, 18.31], [1.97, 4.06, 18.58], [1.97, 0.0, 18.58], [0.0, 2.03, 18.86], [1.97, 2.03, 19.95], [0.0, 6.08, 20.58], [1.97, 6.08, 21.67], [0.0, 4.06, 21.94], [0.0, 0.0, 21.94], [1.97, 2.03, 22.22], [0.0, 2.03, 23.3], [1.97, 6.08, 23.94], [3.9, 5.96, 24.99], [1.73, 3.7, 24.53], [2.06, 7.89, 25.76], [3.72, 2.01, 25.65], [1.76, 2.0, 26.8], [0.57, 6.15, 27.19], [1.74, 5.88, 29.09], [2.76, 4.35, 27.04], [3.63, 7.85, 28.84], [1.69, 1.6, 29.04], [3.66, 3.71, 29.59], [3.66, 3.75, 43.3], [1.69, 5.78, 43.3], [1.69, 3.75, 41.89], [3.66, 5.78, 41.89], [1.69, 5.78, 40.48], [3.66, 3.75, 40.48], [3.66, 5.78, 39.07], [1.69, 3.75, 39.07], [3.66, 3.75, 37.66], [1.69, 5.78, 37.66], [1.69, 3.75, 36.25], [3.66, 5.78, 36.25], [1.69, 5.78, 34.84], [3.66, 3.75, 34.84], [3.66, 5.78, 33.43], [1.69, 3.75, 33.43], [3.66, 3.75, 32.02], [1.69, 5.78, 32.02], [1.69, 3.75, 30.61], [3.66, 5.78, 30.61], [3.66, 7.81, 43.3], [1.69, 1.72, 43.3], [1.69, 7.81, 41.89], [3.66, 1.72, 41.89], [1.69, 1.72, 40.48], [3.66, 7.81, 40.48], [3.66, 1.72, 39.07], [1.69, 7.81, 39.07], [3.66, 7.81, 37.66], [1.69, 1.72, 37.66], [1.69, 7.81, 36.25], [3.66, 1.72, 36.25], [1.69, 1.72, 34.84], [3.66, 7.81, 34.84], [3.66, 1.72, 33.43], [1.69, 7.81, 33.43], [3.66, 7.81, 32.02], [1.69, 1.72, 32.02], [1.69, 7.81, 30.61], [3.66, 1.72, 30.61]], "relaxed_positions_A": [[0.01, 6.08, 7.1], [1.98, 6.08, 8.16], [0.01, 4.11, 8.53], [0.01, 8.04, 8.53], [1.97, 2.01, 9.06], [0.0, 2.03, 9.81], [1.97, 6.08, 10.51], [0.01, 6.08, 11.59], [1.97, 4.08, 11.91], [1.97, 8.08, 11.92], [3.93, 2.02, 12.13], [1.97, 2.03, 13.23], [3.93, 6.08, 13.86], [1.97, 6.08, 14.95], [0.0, 4.06, 15.23], [0.0, 0.0, 15.23], [1.97, 2.03, 15.5], [0.0, 2.03, 16.59], [1.97, 6.08, 17.22], [0.0, 6.08, 18.31], [1.97, 4.06, 18.58], [1.97, 0.0, 18.58], [0.0, 2.03, 18.86], [1.97, 2.03, 19.95], [0.0, 6.08, 20.58], [1.97, 6.08, 21.67], [0.0, 4.06, 21.94], [0.0, 0.0, 21.94], [1.97, 2.03, 22.22], [0.0, 2.03, 23.3], [1.97, 6.08, 23.94], [3.89, 5.94, 25.01], [1.72, 3.71, 24.56], [2.13, 7.86, 25.83], [3.69, 2.02, 25.66], [1.74, 2.0, 26.76], [0.63, 6.15, 27.19], [1.71, 5.89, 29.12], [2.79, 4.33, 27.06], [3.6, 7.84, 28.8], [1.67, 1.6, 29.03], [3.66, 3.67, 29.56], [3.64, 3.74, 43.3], [1.68, 5.77, 43.3], [1.68, 3.74, 41.89], [3.64, 5.77, 41.89], [1.68, 5.77, 40.49], [3.64, 3.74, 40.49], [3.64, 5.77, 39.08], [1.68, 3.74, 39.08], [3.64, 3.74, 37.67], [1.68, 5.77, 37.67], [1.68, 3.74, 36.26], [3.64, 5.77, 36.26], [1.68, 5.78, 34.84], [3.64, 3.74, 34.86], [3.65, 5.77, 33.43], [1.68, 3.74, 33.43], [3.64, 3.74, 32.07], [1.69, 5.77, 32.01], [1.68, 3.75, 30.55], [3.66, 5.72, 30.61], [3.64, 7.8, 43.3], [1.68, 1.72, 43.3], [1.68, 7.8, 41.89], [3.64, 1.72, 41.89], [1.68, 1.72, 40.49], [3.64, 7.8, 40.49], [3.64, 1.72, 39.08], [1.68, 7.8, 39.08], [3.64, 7.8, 37.67], [1.68, 1.72, 37.67], [1.68, 7.8, 36.26], [3.64, 1.72, 36.26], [1.67, 1.71, 34.84], [3.64, 7.8, 34.84], [3.64, 1.71, 33.43], [1.67, 7.8, 33.42], [3.64, 7.79, 31.98], [1.66, 1.72, 32.02], [1.66, 7.84, 30.63], [3.62, 1.71, 30.6]], "largest_force_eV_per_A": 0.073}, "notes_on_the_results": {"warnings": ["The joined cell has rearranged, moving an atom of Ag in AgCuS by 2.0 Å, and another search could end elsewhere.", "The crystals have begun to react or mix, and the values include that. These atoms have lost at least half of their shortest bonds to their own crystal, and are bonded to the other: 1 Cu of AgCuS (from S to Co), 1 Ag of AgCuS (from S to Co) and 1 S of AgCuS (from Cu to Co)."]}, "run_times": ["structure search with the learned potential PET-MAD and D3 (82 atoms): 198 s on 16 vCPUs (Intel Xeon).", "r²SCAN+rVV10 potentials and edges of a bulk crystal in our DFT code (6 atoms): 9 s on 16 vCPUs (AMD EPYC).", "HSE06 band edges of a bulk crystal in our DFT code (6 atoms): 13 s on 16 vCPUs (AMD EPYC).", "r²SCAN+rVV10 relaxation of a slab in our DFT code, 5 runs (40 to 82 atoms): 108 to 1,830 s each on 16 vCPUs (AMD EPYC, Intel Xeon).", "r²SCAN+rVV10 single point of a slab in our DFT code, 5 runs (40 to 82 atoms): 40 to 670 s each on 16 vCPUs (AMD EPYC, Intel Xeon)."]}